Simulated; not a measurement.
{"formula": "Mn2P", "space_group": "P4/nmm", "property": "plasma frequency and Fermi velocity", "method": {"name": "r²SCAN", "program": "The DFT code and BoltzTraP2 26.3.1", "known_error": "In our tests on 28 metals, its plasma frequencies missed the measured ones by 13% in the median and were mostly too high, most of all in the magnets Fe and FeSn, at 1.7 and 2.6 times the measured."}, "notes": ["BoltzTraP2 interpolated the bands from 2166 irreducible k-points. The sums over the Fermi surface are at 300 K, without spin–orbit coupling. The plasma frequency is Drude's, unscreened. All electrons are taken to have one mean free path λ, which isn't calculated. Correlations that make electrons heavier are left out.", "These are the figures of the magnetic order that is given, and can change much with that order.", "The remaining notes are on the crystal's structure and ground state.", "r²SCAN can give a metal moments that are too large, or that the real one lacks, and can choose the wrong order.", "r²SCAN's large moments on Mn made several metals' volumes over 5% too large in our tests."], "structure": {"origin_choice": 2, "cell": {"a": 3.575, "c": 5.98}, "sites": [["Mn", "2a", 0.75, 0.25, 0], ["Mn", "2c", 0.25, 0.25, 0.3511], ["P", "2c", 0.25, 0.25, 0.7426]], "relaxed_in": "r²SCAN", "starting_structure": "a guess, made by putting other elements into a known structure and scaling its cell"}, "values": {"plasma_frequency_eV": 2.37, "rms_fermi_velocity_1e5_m_per_s": 2.44, "resistivity_times_mean_free_path_1e-16_ohm_m2": 24.5, "lowest_plasma_frequency_eV": 1.24, "highest_plasma_frequency_eV": 2.77, "resistivity_times_mean_free_path_along_best_axis_1e-16_ohm_m2": 18.8, "resistivity_times_mean_free_path_along_worst_axis_1e-16_ohm_m2": 62.8}, "ground_state": {"method": "r²SCAN", "program": "dft", "energy_above_hull_meV_per_atom": 0, "magnetic_order": "antiferromagnetic"}, "notes_on_the_results": {"notes": ["The plasma frequency is 2.77 eV in the ab plane and 1.24 along c, with a root mean square of 2.37. On their own k-mesh, these sums have 0.46 states per eV and atom at the Fermi level.", "The resistivity times λ is 18.8 × 10⁻¹⁶ Ω m² in the ab plane and 62.8 along c, with a harmonic mean of 24.5."]}, "run_times": {"this_property": ["r²SCAN single point with band energies, 13 runs (12 atoms, 588 k-points, spin-polarised): from 8 s (bands at 140 k-points) to 64 s (bands at 320 k-points) on 16 vCPUs, summing to 5.3 min.", "BoltzTraP2, band interpolation and Boltzmann transport, 5 runs (12 atoms, 10 bands): from 3 s (330 irreducible k-points) to 30 s (2,166 irreducible k-points) on 4 vCPUs (AMD EPYC), summing to 49 s.", "Together these used 88 vCPU-minutes."]}}